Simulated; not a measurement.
{"reaction": "SiH(CH3)2(N(CH3)2) + BH3 → SiH2(CH3)(N(CH3)2) + BH2CH3", "what": "Exchange of ligands in the gas: CH3 on Si changes places with H on the B of BH3.", "about": "One reaction of two uncharged molecules in the gas. The first is a precursor for atomic layer or chemical vapour deposition, a fragment of one or the product of its earlier exchanges, and the other a co-reactant, etchant, by-product or radical that it may meet. Such reactions run where doses overlap, and are only analogues of those on a surface. The reaction was listed by rule, so the same pair may react faster in another way, and its molecules may never have been made. Each is taken as a monomer, though some, such as BH3 and many of Al's, dimerise. Formulas show which atoms are joined, and no multiple bonds.", "method": {"program": "PySCF 2.15.1, in Gaussian basis sets with density fitting. Elements beyond Kr have scalar-relativistic core potentials, and lighter ones no relativity.", "search": "The learned potential OrbMol-v2 searched each molecule's shapes, conformers and spins. It sought the path from random guesses with the bonds half made, and by drawing the free molecules together, and followed each saddle down on both sides. Isomers of one complex are taken to interconvert freely.", "structures": "The lowest few forms of each molecule and the lowest path's saddles were relaxed in ωB97X-D3(BJ), in def2-TZVP with def2-SVP on C and H. So were that path's intermediates, and the reactants' complex and the deepest one where the potential binds them by over 34 kJ/mol, in one whole spin. That functional also gave the harmonic vibrations (by finite differences), the dipoles, the Mayer bond orders and the Hirshfeld charges, whose free atoms are spherical, spin-restricted Hartree–Fock ones.", "energies": "Single points on those structures in def2-TZVPD, with no counterpoise correction. ωB97M-V is the main method, and each molecule has the spin that is lowest in it. Open shells are unrestricted, and so is a singlet saddle, pair's complex or molecule with a partly filled d shell, where ωB97X-D3(BJ) finds that lower. Those states were tested for stability only in that functional, from which the others start. The d⁰ molecules of Cr, Ru and Os were tested too, unless a doubt says otherwise, but are taken as open shells only where all four functionals prefer that by 8 kJ/mol or more, since exact exchange favours it. Other singlet molecules are restricted and untested. r²SCAN has no exact exchange, and usually puts barriers too low. Spin–orbit coupling is left out, but for the levels of free O, OH and halogen atoms, which are from separate first-order PBE0 runs in our DFT code.", "CCSD(T)": "On restricted Hartree–Fock orbitals with a frozen core, in def2-TZVPP, plus MP2's change on going to def2-QZVPP. It isn't extrapolated to a complete basis. Transition metals' outer s and p shells, and the d shells of Ga to Br and In to I, are correlated in these valence bases with no counterpoise correction, which overbinds their saddles and complexes (by up to 26 kJ/mol, or 39%, in a few tests in MP2).", "thermal_terms": "Ideal gases at 1 bar, of rigid rotors with unscaled harmonic vibrations, each in one conformer. The entropy of modes under about 100 cm⁻¹ is damped by Grimme's formula. All the methods share these terms.", "rates": "Transition-state theory from the free reactants over each saddle, with Eckart's tunnelling. That is in series with their meeting, as hard spheres 5 Å across, and with the products' parting, by detailed balance with such a meeting (or for a single product, with its falling apart at kT/h). They're forward rates, in the limit of high pressure, with any complex in a steady state. An error of 10 kJ/mol changes one eightfold at 300 °C. The shared entropies' error can be tenfold too, and isn't in the spread."}, "known_errors": ["Against measurements on small molecules, ωB97M-V missed three of our five marks. Its reaction enthalpies are off by 7 kJ/mol on average (8%) in 27 cases with no transition metal, which passed, and by 20 (24%) in 14 with one, which missed. Its 16 rates of abstraction are off threefold on average, which passed. Its 12 other rates are off twentyfold, and their changes between like cases by 106%, which missed. The worst are its only two of transition metals: Ti(NMe2)4 with NH3 is ten million times too slow, for no known reason, and Fe(CO)4 with H2, which changes spin, 20,000 times too fast. Its 20 activation energies are off by 7 kJ/mol (42%), which missed. In that order CCSD(T), which lacks that Ti case, is off by 6%, 16%, elevenfold, eightfold and 21%. Four more cases have no calculated rate. Nearly all the rates are of silanes and germanes, and none is of Mo, W, Ru, Rh or Ir, nor of an exchange between centres, a silylation, an addition to an oxo or a transfer of O.", "In 47 random cases with a rate, most of them small, a separate search from other random starts gave one over ten times higher in 1 (2%), by 300,000 times, and over ten times lower in 2.", "DFT refines only the potential's lowest saddle for a stage, unless that fails. "], "molecules": {"SiH(CH3)2(N(CH3)2)": {"spin": "singlet", "reacting_bonds": ["Si–C 1.87 Å, order 1.12"], "charges_e": ["Si +0.39"], "dipole_D": 0.85, "symmetry_number": 1}, "BH3": {"spin": "singlet", "reacting_bonds": ["B–H 1.20 Å, order 0.98"], "charges_e": ["B +0.18"], "dipole_D": 0.0, "symmetry_number": 6}, "SiH2(CH3)(N(CH3)2)": {"spin": "singlet", "reacting_bonds": ["Si–H 1.49 Å, order 0.95"], "charges_e": ["Si +0.36"], "dipole_D": 1.14, "symmetry_number": 1}, "BH2CH3": {"spin": "singlet", "reacting_bonds": ["B–C 1.56 Å, order 1.16"], "charges_e": ["B +0.18"], "dipole_D": 0.71, "symmetry_number": 1}}, "reaction_enthalpy_at_298_K_kJ_mol": {"ωB97M-V": -8.2, "PW6B95-D3(BJ)": -11.7, "PBE0-D3(BJ)": -11.7, "r²SCAN-D4": -11.4, "CCSD(T)": -5.8, "range": "5.9 kJ/mol, 60% of their mean size", "signs": "agree"}, "of_which_zero_point_kJ_mol": 2.4, "reaction_entropy_at_298_K_J_mol_K": 18.9, "ωB97M-V_reaction_free_energy_at_1_bar_kJ_mol": {"100 °C": -15.3, "200 °C": -17.0, "300 °C": -18.7, "400 °C": -20.4}, "paths": [{"whole_spin": "singlet", "tries": 176, "path": "The lowest found. A lower one may exist.", "stages": [{"imaginary_mode_cm-1": "275i", "enthalpy_over_the_free_reactants_at_298_K_kJ_mol": {"ωB97M-V": 32.4, "PW6B95-D3(BJ)": 23.8, "PBE0-D3(BJ)": 18.4, "r²SCAN-D4": 23.0, "CCSD(T)": 42.2, "range": "23.8 kJ/mol, 85% of their mean size", "signs": "agree"}, "of_which_zero_point_kJ_mol": 16.9, "entropy_at_298_K_J_mol_K": -164.7, "parting": ["Si–C 1.98 Å, order 0.78", "B–H 1.21 Å, order 0.77"], "forming": ["Si–H 2.08 Å, order 0.14", "B–C 1.92 Å, order 0.46"], "other_bonds_between_the_two": ["Si–B 2.46 Å, order 0.20"], "charge_on_the_first_reactants_atoms_e": 0.22, "structure_Å": "C 0.00 0.00 0.00; H -1.04 0.33 -0.14; H 0.05 -1.09 -0.19; H 0.26 0.17 1.06; N 0.89 0.75 -0.87; C 2.29 0.41 -0.68; H 2.50 -0.64 -0.96; H 2.93 1.05 -1.30; H 2.57 0.55 0.37; Si 0.25 1.49 -2.27; H -1.05 2.03 -1.76; C -0.68 0.40 -3.64; H -1.17 1.26 -4.12; H -1.38 -0.11 -2.96; H -0.54 -0.31 -4.47; C 1.20 2.93 -2.97; H 1.05 3.00 -4.06; H 0.86 3.87 -2.50; H 2.29 2.84 -2.79; B 1.15 -0.16 -3.86; H 1.86 0.54 -3.18; H 1.36 0.01 -5.03; H 1.10 -1.30 -3.45"}], "lowest_complexes_found": [{"what": "the reactants' complex", "enthalpy_over_the_free_reactants_at_298_K_kJ_mol": {"ωB97M-V": -141.7, "PW6B95-D3(BJ)": -140.6, "PBE0-D3(BJ)": -147.3, "r²SCAN-D4": -145.5, "range": "6.7 kJ/mol, 5% of their mean size", "signs": "agree"}, "entropy_at_298_K_J_mol_K": -173.8, "parting": ["Si–C 1.85 Å, order 1.17", "B–H 1.22 Å, order 0.94"], "forming": ["Si–H 2.87 Å, order 0.00", "B–C 3.30 Å, order 0.00"], "other_bonds_between_the_two": ["N–B 1.64 Å, order 0.69"], "charge_on_the_first_reactants_atoms_e": 0.39}]}], "rates": {"°C": [100, 200, 300, 400], "log10_rate_constant_cm3_per_molecule_and_s": {"ωB97M-V": [-19.6, -18.5, -17.7, -17.2], "PW6B95-D3(BJ)": [-18.4, -17.5, -16.9, -16.5], "PBE0-D3(BJ)": [-17.6, -16.9, -16.4, -16.1], "r²SCAN-D4": [-18.2, -17.4, -16.9, -16.4], "CCSD(T)": [-20.9, -19.5, -18.6, -17.9], "range": [3.3, 2.6, 2.2, 1.8]}, "ωB97M-V_log10_chance_per_collision": [-10.4, -9.3, -8.6, -8.1], "ωB97M-V_limited_at_300_°C_by": "a saddle", "ωB97M-V_tunnelling_factor_at_the_highest_saddle": [1.1, 1.0, 1.0, 1.0]}, "doubts": ["Some of these results are doubtful; see the notes after them."], "notes_on_the_results": {"doubts": ["At 100 °C and 1 bar a complex's free energy in ωB97M-V is 62 kJ/mol under both the free reactants' and the products'. So once collisions have cooled it the pair can be held there, and the products may come far more slowly than this rate, which counts only free reactants."]}, "run_times": ["search over shapes, conformers and spins, with the learned potential OrbMol-v2, 4 runs (4 to 19 atoms): 12 to 49 s each on 4 vCPUs (AMD EPYC, Intel Xeon).", "ωB97X-D3(BJ) relaxations and vibrations, and single points in four functionals, in PySCF, 2 runs (16 to 19 atoms): 295 to 431 s each on 8 vCPUs (AMD EPYC).", "ωB97X-D3(BJ) relaxations and vibrations, and single points in four functionals, in PySCF, 2 runs (4 to 7 atoms): 14 to 70 s each on 4 vCPUs (AMD EPYC, Intel Xeon).", "search for a reaction's path, with the learned potential OrbMol-v2, 2 runs (23 atoms): 921 to 992 s each on 16 vCPUs (AMD EPYC).", "ωB97X-D3(BJ) saddle search and vibrations, and single points in four functionals, in PySCF (23 atoms): 1,133 s on 8 vCPUs (AMD EPYC).", "ωB97X-D3(BJ) relaxation of a complex, its vibrations, and single points in four functionals, in PySCF (23 atoms): 1,394 s on 8 vCPUs (AMD EPYC).", "CCSD(T) in a triple-zeta basis, and MP2 in that and a quadruple-zeta one, in PySCF (23 atoms): 5,179 s on 32 vCPUs (Intel Xeon).", "CCSD(T) in a triple-zeta basis, and MP2 in that and a quadruple-zeta one, in PySCF, 2 runs (16 to 19 atoms): 469 to 1,846 s each on 16 vCPUs (AMD EPYC, Intel Xeon).", "CCSD(T) in a triple-zeta basis, and MP2 in that and a quadruple-zeta one, in PySCF, 2 runs (4 to 7 atoms): 5 to 24 s each on 4 vCPUs (AMD EPYC)."]}